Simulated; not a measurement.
{"reaction": "MoOF4 + SiF(OSiH3)3 → Mo(OSi(OSiH3)3)F5", "site": "SiF(OSiH3)3 stands for a fluoride. The surface is silica.", "what": "Addition across Mo=O. It breaks Si–F, and makes Mo–F and Si–O.", "about": "In area-selective deposition, unwanted growth often starts at a few sites or flaws of the surface that should stay bare. This is one first reaction at such a site, of a precursor, a fragment of one, an inhibitor, a co-reactant or a by-product. The second reactant is a small molecule that stands for one site of a surface, and its other groups only cap the bonds that would go on into the solid. It's free in the gas, so it lacks the solid's stiffness, crowding and neighbouring sites, and a cap that bends round and binds can set a value or a trend. Each molecule is taken as a monomer, though some dimerise, as many of Al's do. The entropies and rates are those of two free molecules, so they don't give a chance of sticking to a surface. The reaction was listed by rule, so the same pair may react faster in another way, and its molecules may never have been made. A complex may be held by a cap, and needn't be the lowest. Formulas show which atoms were joined at the start, and no multiple bonds.", "method": {"program": "PySCF 2.15.1, in Gaussian basis sets with density fitting. Elements beyond Kr have scalar-relativistic core potentials, and lighter ones no relativity.", "search": "The learned potential OrbMol-v2 searched each molecule's shapes, conformers and spins. It sought the path from random guesses with the bonds half made, and by drawing the free molecules together, and followed each saddle down on both sides. Isomers of one complex are taken to interconvert freely.", "structures": "The lowest few forms of each molecule and the lowest path's saddles were relaxed in ωB97X-D3(BJ), in def2-TZVP with def2-SVP on C and H. So were that path's intermediates, and the reactants' complex and the deepest one where the potential binds them by over 34 kJ/mol, in one whole spin. That functional also gave the harmonic vibrations (by finite differences), the dipoles, the Mayer bond orders and the Hirshfeld charges, whose free atoms are spherical, spin-restricted Hartree–Fock ones. A structure that is marked as repeated is ωB97X-V's instead, as are its vibrations.", "energies": "Single points on those structures in def2-TZVPD, with no counterpoise correction. ωB97M-V is the main method, and each molecule has the spin that is lowest in it. Open shells are unrestricted, and so is a singlet saddle, pair's complex or molecule with a partly filled d shell, where ωB97X-D3(BJ) finds that lower. Those states were tested for stability only in that functional, from which the others start. The d⁰ molecules of Cr, Ru and Os were tested too, unless a doubt says otherwise, but are taken as open shells only where all four functionals prefer that by 8 kJ/mol or more, since exact exchange favours it. Other singlet molecules are restricted and untested. r²SCAN has no exact exchange, and usually puts barriers too low. Spin–orbit coupling is left out, but for the levels of free O, OH and halogen atoms, which are from separate first-order PBE0 runs in our DFT code.", "thermal_terms": "Ideal gases at 1 bar, of rigid rotors with unscaled harmonic vibrations, each in one conformer. The entropy of modes under about 100 cm⁻¹ is damped by Grimme's formula. All the methods share these terms.", "rates": "Transition-state theory from the free reactants over each saddle, with Eckart's tunnelling. That is in series with their meeting, as hard spheres 5 Å across, and with the products' parting, by detailed balance with such a meeting (or for a single product, with its falling apart at kT/h). They're forward rates, in the limit of high pressure, with any complex in a steady state. An error of 10 kJ/mol changes one eightfold at 300 °C. The shared entropies' error can be tenfold too, and isn't in the spread."}, "known_errors": ["Against measurements on small molecules, ωB97M-V missed three of our five marks. Its reaction enthalpies are off by 7 kJ/mol on average (8%) in 27 cases with no transition metal, which passed, and by 20 (24%) in 14 with one, which missed. Its 16 rates of abstraction are off threefold on average, which passed. Its 12 other rates are off twentyfold, and their changes between like cases by 106%, which missed. The worst are its only two of transition metals: Ti(NMe2)4 with NH3 is ten million times too slow, for no known reason, and Fe(CO)4 with H2, which changes spin, 20,000 times too fast. Its 20 activation energies are off by 7 kJ/mol (42%), which missed. In that order CCSD(T), which lacks that Ti case, is off by 6%, 16%, elevenfold, eightfold and 21%. Four more cases have no calculated rate. Nearly all the rates are of silanes and germanes, and none is of Mo, W, Ru, Rh or Ir, nor of an exchange between centres, a silylation, an addition to an oxo or a transfer of O.", "In 47 random cases with a rate, most of them small, a separate search from other random starts gave one over ten times higher in 1 (2%), by 300,000 times, and over ten times lower in 2.", "DFT refines only the potential's lowest saddle for a stage, unless that fails. ", "No site's model was checked against a measurement on a surface. So a small difference between two sites may be chance."], "molecules": {"MoOF4": {"spin": "singlet", "charges_e": ["Mo +1.13"], "dipole_D": 0.24, "symmetry_number": 4}, "SiF(OSiH3)3": {"spin": "singlet", "reacting_bonds": ["Si–F 1.58 Å, order 1.22"], "charges_e": ["Si +0.63"], "dipole_D": 2.32, "symmetry_number": 3}, "Mo(OSi(OSiH3)3)F5": {"spin": "singlet", "reacting_bonds": ["Mo–F 1.84 Å, order 0.92", "Si–O 1.68 Å, order 0.89"], "charges_e": ["Mo +1.11", "Si +0.63"], "dipole_D": 3.52, "symmetry_number": 1}}, "the_parted_bond_in_the_product": "Si–F 3.50 Å, order 0.00", "reaction_enthalpy_at_298_K_kJ_mol": {"ωB97M-V": 40.4, "PW6B95-D3(BJ)": 32.2, "PBE0-D3(BJ)": 33.0, "r²SCAN-D4": 12.7, "range": "27.7 kJ/mol, 94% of their mean size", "signs": "agree"}, "of_which_zero_point_kJ_mol": 3.8, "reaction_entropy_at_298_K_J_mol_K": -168.4, "ωB97M-V_reaction_free_energy_at_1_bar_kJ_mol": {"100 °C": 104.1, "200 °C": 121.8, "300 °C": 139.5, "400 °C": 157.1}, "paths": [{"whole_spin": "singlet", "tries": 200, "path": "The lowest found. A lower one may exist.", "stages": [{"repeated": "So it was repeated in ωB97X-V, which gave any structure and vibrations here. ", "saddle_between": "the reactants' complex and the product, by descents on the potential, whose saddle is like this one", "imaginary_mode_cm-1": "143i", "enthalpy_over_the_free_reactants_at_298_K_kJ_mol": {"ωB97M-V": 117.4, "PW6B95-D3(BJ)": 111.3, "PBE0-D3(BJ)": 117.2, "r²SCAN-D4": 100.2, "range": "17.2 kJ/mol, 15% of their mean size", "signs": "agree"}, "of_which_zero_point_kJ_mol": 2.4, "entropy_at_298_K_J_mol_K": -194.9, "parting": ["Si–F 1.90 Å, order 0.51"], "forming": ["Mo–F 2.09 Å, order 0.38", "Si–O 1.92 Å, order 0.56"], "charge_on_the_first_reactants_atoms_e": 0.07, "structure_Å": "Mo 0.00 0.00 0.00; F -0.33 -1.77 -0.29; F 0.52 0.18 1.72; F -1.75 0.11 0.54; F 1.73 -0.40 -0.45; O 0.05 1.58 -0.69; F -0.56 -0.08 -2.01; Si -0.27 1.71 -2.58; O -0.52 3.29 -2.31; Si -1.41 4.46 -3.07; H -2.86 4.19 -2.92; H -1.06 4.52 -4.51; H -1.07 5.75 -2.42; O -1.43 1.43 -3.69; Si -2.09 0.18 -4.55; H -2.77 0.77 -5.73; H -1.02 -0.75 -5.00; H -3.08 -0.55 -3.71; O 1.23 1.46 -3.09; Si 2.33 0.42 -3.76; H 1.91 -0.98 -3.52; H 3.64 0.68 -3.12; H 2.40 0.68 -5.21"}]}], "rates": {"°C": [100, 200, 300, 400], "log10_rate_constant_cm3_per_molecule_and_s": {"ωB97M-V": [-33.1, -29.4, -27.0, -25.3], "PW6B95-D3(BJ)": [-32.2, -28.8, -26.5, -24.9], "PBE0-D3(BJ)": [-33.0, -29.4, -27.0, -25.3], "r²SCAN-D4": [-30.7, -27.5, -25.5, -24.0], "range": [2.4, 1.9, 1.5, 1.3]}, "ωB97M-V_log10_chance_per_collision": [-23.4, -19.8, -17.5, -15.8], "ωB97M-V_limited_at_300_°C_by": "a saddle", "ωB97M-V_tunnelling_factor_at_the_highest_saddle": [1.0, 1.0, 1.0, 1.0]}, "run_times": ["search over shapes, conformers and spins, with the learned potential OrbMol-v2, 3 runs (6 to 23 atoms): 22 to 88 s each on 4 vCPUs (AMD EPYC, Intel Xeon).", "ωB97X-D3(BJ) relaxations and vibrations, and single points in four functionals, in PySCF (6 atoms): 175 s on 8 vCPUs (AMD EPYC).", "ωB97X-D3(BJ) relaxations and vibrations, and single points in four functionals, in PySCF (17 atoms): 857 s on 16 vCPUs (AMD EPYC).", "ωB97X-D3(BJ) relaxations and vibrations, and single points in four functionals, in PySCF (23 atoms): 5,373 s on 32 vCPUs (AMD EPYC).", "search for a reaction's path, with the learned potential OrbMol-v2, 2 runs (23 atoms): 932 to 963 s each on 16 vCPUs (AMD EPYC).", "ωB97X-D3(BJ) saddle search and vibrations, and single points in four functionals, in PySCF (23 atoms): 3,360 s on 32 vCPUs (Intel Xeon).", "ωB97X-V saddle search and vibrations, and single points in four functionals, in PySCF (23 atoms): 6,373 s on 32 vCPUs (AMD EPYC)."]}